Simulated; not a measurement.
{"reaction": "Ir(acac)(CO) + HCl → IrH(acac)Cl(CO)", "what": "Oxidative addition in the gas: the metal inserts into the Cl–H bond of HCl.", "abbreviations": {"acac": "acetylacetonate, C5H7O2"}, "about": "One reaction of two uncharged molecules in the gas. The first is a precursor for atomic layer or chemical vapour deposition, a fragment of one or the product of its earlier exchanges, and the other a co-reactant, etchant, by-product or radical that it may meet. Such reactions run where doses overlap, and are only analogues of those on a surface. The reaction was listed by rule, so the same pair may react faster in another way, and its molecules may never have been made. Each is taken as a monomer, though some, such as BH3 and many of Al's, dimerise. Formulas show which atoms are joined, and no multiple bonds.", "method": {"program": "PySCF 2.15.1, in Gaussian basis sets with density fitting. Elements beyond Kr have scalar-relativistic core potentials, and lighter ones no relativity.", "search": "The learned potential OrbMol-v2 searched each molecule's shapes, conformers and spins. It sought the path from random guesses with the bonds half made, and by drawing the free molecules together, and followed each saddle down on both sides. Isomers of one complex are taken to interconvert freely.", "structures": "The lowest few forms of each molecule and the lowest path's saddles were relaxed in ωB97X-D3(BJ), in def2-TZVP with def2-SVP on C and H. So were that path's intermediates, and the reactants' complex and the deepest one where the potential binds them by over 34 kJ/mol, in one whole spin. That functional also gave the harmonic vibrations (by finite differences), the dipoles, the Mayer bond orders and the Hirshfeld charges, whose free atoms are spherical, spin-restricted Hartree–Fock ones.", "energies": "Single points on those structures in def2-TZVPD, with no counterpoise correction. ωB97M-V is the main method, and each molecule has the spin that is lowest in it. Open shells are unrestricted, and so is a singlet saddle, pair's complex or molecule with a partly filled d shell, where ωB97X-D3(BJ) finds that lower. Those states were tested for stability only in that functional, from which the others start. The d⁰ molecules of Cr, Ru and Os were tested too, unless a doubt says otherwise, but are taken as open shells only where all four functionals prefer that by 8 kJ/mol or more, since exact exchange favours it. Other singlet molecules are restricted and untested. r²SCAN has no exact exchange, and usually puts barriers too low. Spin–orbit coupling is left out, but for the levels of free O, OH and halogen atoms, which are from separate first-order PBE0 runs in our DFT code.", "thermal_terms": "Ideal gases at 1 bar, of rigid rotors with unscaled harmonic vibrations, each in one conformer. The entropy of modes under about 100 cm⁻¹ is damped by Grimme's formula. All the methods share these terms.", "rates": "Transition-state theory from the free reactants over each saddle, with Eckart's tunnelling. That is in series with their meeting, as hard spheres 5 Å across, and with the products' parting, by detailed balance with such a meeting (or for a single product, with its falling apart at kT/h). They're forward rates, in the limit of high pressure, with any complex in a steady state. An error of 10 kJ/mol changes one eightfold at 300 °C. The shared entropies' error can be tenfold too, and isn't in the spread."}, "known_errors": ["Against measurements on small molecules, ωB97M-V missed three of our five marks. Its reaction enthalpies are off by 7 kJ/mol on average (8%) in 27 cases with no transition metal, which passed, and by 20 (24%) in 14 with one, which missed. Its 16 rates of abstraction are off threefold on average, which passed. Its 12 other rates are off twentyfold, and their changes between like cases by 106%, which missed. The worst are its only two of transition metals: Ti(NMe2)4 with NH3 is ten million times too slow, for no known reason, and Fe(CO)4 with H2, which changes spin, 20,000 times too fast. Its 20 activation energies are off by 7 kJ/mol (42%), which missed. In that order CCSD(T), which lacks that Ti case, is off by 6%, 16%, elevenfold, eightfold and 21%. Four more cases have no calculated rate. Nearly all the rates are of silanes and germanes, and none is of Mo, W, Ru, Rh or Ir, nor of an exchange between centres, a silylation, an addition to an oxo or a transfer of O.", "In 47 random cases with a rate, most of them small, a separate search from other random starts gave one over ten times higher in 1 (2%), by 300,000 times, and over ten times lower in 2.", "DFT refines only the potential's lowest saddle for a stage, unless that fails. "], "molecules": {"Ir(acac)(CO)": {"spin": "singlet", "charges_e": ["Ir +0.11"], "dipole_D": 4.44, "symmetry_number": 1}, "HCl": {"spin": "singlet", "reacting_bonds": ["Cl–H 1.28 Å, order 0.99"], "charges_e": ["Cl -0.13"], "dipole_D": 1.26, "symmetry_number": 1}, "IrH(acac)Cl(CO)": {"spin": "singlet", "reacting_bonds": ["Ir–Cl 2.30 Å, order 0.88", "Ir–H 1.53 Å, order 0.97"], "charges_e": ["Ir +0.27"], "dipole_D": 6.47, "symmetry_number": 1}}, "the_parted_bond_in_the_product": "Cl–H 2.86 Å, order 0.02", "reaction_enthalpy_at_298_K_kJ_mol": {"ωB97M-V": -202.8, "PW6B95-D3(BJ)": -194.4, "PBE0-D3(BJ)": -203.4, "r²SCAN-D4": -210.2, "range": "15.8 kJ/mol, 8% of their mean size", "signs": "agree"}, "of_which_zero_point_kJ_mol": 8.4, "reaction_entropy_at_298_K_J_mol_K": -142.1, "ωB97M-V_reaction_free_energy_at_1_bar_kJ_mol": {"100 °C": -149.5, "200 °C": -134.9, "300 °C": -120.4, "400 °C": -106.0}, "paths": [{"whole_spin": "singlet", "tries": 80, "path": "The lowest found. A lower one may exist.", "stages": [{"no_barrier": "On the potential the free reactants can fall together into the product with no barrier. ωB97X-D3(BJ) single points at 24 places on that approach, from +3 to -221 kJ/mol over those molecules in their lowest spins, show none over 4 kJ/mol, though one between two of them wouldn't show, and that functional and basis tend to bind more than ωB97M-V does."}], "lowest_complexes_found": [{"what": "the reactants' complex", "enthalpy_over_the_free_reactants_at_298_K_kJ_mol": {"ωB97M-V": -99.3, "PW6B95-D3(BJ)": -96.6, "PBE0-D3(BJ)": -101.7, "r²SCAN-D4": -100.5, "range": "5.1 kJ/mol, 5% of their mean size", "signs": "agree"}, "entropy_at_298_K_J_mol_K": -140.9, "parting": ["Cl–H 1.30 Å, order 0.93"], "forming": ["Ir–Cl 2.36 Å, order 0.50", "Ir–H 2.75 Å, order 0.00"], "charge_on_the_first_reactants_atoms_e": -0.24}]}], "rates": {"no_saddle": "The methods enter only by the reaction's free energy, so their agreement says nothing of the rate's error.", "°C": [100, 200, 300, 400], "log10_rate_constant_cm3_per_molecule_and_s": {"hard spheres": [-9.4, -9.4, -9.3, -9.3]}, "ωB97M-V_log10_chance_per_collision": [0.0, 0.0, 0.0, 0.0], "ωB97M-V_limited_at_300_°C_by": "the reactants' meeting, so this is only a ceiling, and the need to line up can make the real rate far lower"}, "doubts": ["A single product has to lose its energy in collisions, so at a reactor's low pressure the rate can be far lower, or the product may fall apart in another way."], "run_times": ["search over shapes, conformers and spins, with the learned potential OrbMol-v2, 3 runs (2 to 19 atoms): 10 to 83 s each on 4 vCPUs (AMD EPYC, Intel Xeon).", "ωB97X-D3(BJ) relaxations and vibrations, and single points in four functionals, in PySCF (17 atoms): 4,318 s on 8 vCPUs (AMD EPYC).", "ωB97X-D3(BJ) relaxations and vibrations, and single points in four functionals, in PySCF (2 atoms): 8 s on 4 vCPUs (AMD EPYC).", "ωB97X-D3(BJ) relaxations and vibrations, and single points in four functionals, in PySCF (19 atoms): 1,501 s on 16 vCPUs (AMD EPYC).", "search for a reaction's path, with the learned potential OrbMol-v2 (19 atoms): 273 s on 16 vCPUs (Intel Xeon).", "ωB97X-D3(BJ) single points along a path, in PySCF (19 atoms): 1,000 s on 16 vCPUs (Intel Xeon).", "ωB97X-D3(BJ) relaxation of a complex, its vibrations, and single points in four functionals, in PySCF (19 atoms): 1,464 s on 16 vCPUs (Intel Xeon)."]}